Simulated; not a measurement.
{"subject": "Diffusion of H along the coincidence interface of Rh(111) with N-terminated WC-type TaN(0001)", "series": ["Solutes and the host's own atoms diffusing along the coincidence interface of Rh(111) with N-terminated WC-type TaN(0001), in which the moving element changes", "Diffusion of H along interfaces of Rh (fcc), in which the liner or cap changes"], "method": "Plane-wave PAW r²SCAN, at a cutoff of 510 eV, with no spin–orbit coupling, zero-point energy, tunnelling or entropy. The periodic cell has 187 sites and one defect, 10.7 Å from its images. Its size is fixed, as are the atoms at its second interface, 12.8 Å away through the Rh and 9.9 Å on the other side. The perfect crystal's cell has 108 sites, and meshes that are about as dense. A learned potential proposed the defect's forms and the hops between them, some of several atoms at once, from 4.5 Å into the Rh, where heights are negative, to 1.0 Å beyond the interface. The guest wasn't tried on the sites of the TaN or inside that, where it may lie lower. An optimiser of ours then relaxed on r²SCAN's forces the forms that might be lowest, and the forms and saddles of the lowest routes, aiming at 0.03 eV/Å, on 4 k-points and with a Gaussian smearing of 0.25 eV. Those runs had no spin. Hops in which atoms pass from site to site in a ring round the cell were left out. Each relaxed hop was traced from end to end, in steps that move no atom by more than about 0.7 Å, so a short one may have no points but its ends and its top. No frequencies were calculated. Each energy is a single point on 25 k-points, with a search for lower electronic states, extrapolated from a smearing of 0.15 eV. There the program solves a few k-points and interpolates to the rest, and the search's trials take a coarser mesh. The other methods are such single points on r²SCAN's deciding structures, on 25 k-points, scaled to their own volume of Rh: PBEsol (480 eV, lengths × 0.9943) and RPBE (480 eV, lengths × 1.0142). Lengths, charges and moments are r²SCAN's. A route is a chain of hops that carries H on without end, at least partly along the named direction, and its migration barrier is its highest point over that defect's lowest form. Each activation energy counts from the lowest state in its own cell, so where the interface binds the mover it can have a higher one than the crystal and still carry more. An activation energy adds the cost of forming that defect from the lowest state of H in the same cell, with the host's atoms taken from or given to the perfect crystal. H was made to travel only as an interstitial.", "known_errors": "In random cases without a gap, a second search, twice as hard and on another potential, changed the easiest direction's value by 0.03 eV on average (2% of the mean value), and by over 0.1 eV in 4 of 32, and the other direction's by 0.02 eV on average (1% of the mean value), and by over 0.1 eV in 3 of 32. In tests, mostly of metals' grain boundaries, a new search in a cell of about twice the area changed the easiest direction's value by 0.15 eV on average (8% of the mean value), and by over 0.1 eV in 7 of 12, and the other direction's by 0.13 eV on average (6% of the mean value), and by over 0.1 eV in 3 of 11. One ordered boundary or interface at 0 K isn't a real one, which is more disordered and has many routes.", "lab_check": "This sort missed its lab check, of activation energies along wires' interfaces. Differences between liners or caps were off by 0.39 eV, or 128% of their measured size. Real liners and caps are often amorphous, and ours are crystals.", "clean_interface": {"method": "r²SCAN", "surface_cells_of_wire_and_partner": [16, 13], "angle_between_their_shortest_lattice_vectors_deg": 13.9, "wire_strain_percent": 0, "partner_principal_strains_percent": [1.5, 1.5], "wire_thickness_A": 12.8, "partner_thickness_A": 10.0, "wire_atoms_in_a_full_layer": 16, "wire_atoms_added_at_the_interface": 0, "wires_outer_layers": [{"atoms": 16, "spacing_from_the_partners_first_layer_A": 1.81}], "pairs_across_the_interface": {"Rh-N": {"shortest_A": 1.97, "within_2.56_A": {"pairs_per_nm2": 19.0, "mean_A": 2.11}}, "Rh-Ta": {"shortest_A": 2.96, "within_3.74_A": {"pairs_per_nm2": 33.0, "mean_A": 3.38}}}, "work_of_parting_one_layer_within_the_wire_J_m2": 4.37, "found_by": "learned potentials' searches over translations and the number of the wire's atoms, with the lowest forms relaxed in r²SCAN. The orientation and termination were chosen, and the interface was kept sharp."}, "in_the_perfect_crystal": [{"defect": "H on a site", "searched": {"PET-MAD": {"starts": 5, "forms": 1}, "r²SCAN": {"forms": 1}}, "forms": [{"form": "A", "H": {"neighbours_A": {"Rh": [1.81, 1.81, 1.81]}, "next_atom_beyond_those_A": 2.94, "Voronoi_volume_A3": 12.0, "from_the_nearest_Rh_site_A": 1.25, "Bader_charge_e": -0.11}, "over_the_lowest_form_eV": {"r²SCAN": 0.0}}], "lowest_form_over_the_lowest_state_of_H_here_eV": {"r²SCAN": 1.33, "PBEsol": 1.6, "RPBE": 1.29}}, {"defect": "H as an interstitial", "searched": {"PET-MAD": {"starts": 23, "forms": 2, "paths": 8}, "r²SCAN": {"forms": 2, "paths": 1}}, "forms": [{"form": "A", "H": {"neighbours_A": {"Rh": [1.94, 1.94, 1.94, 1.94, 1.94, 1.94]}, "next_atom_beyond_those_A": 3.3, "Voronoi_volume_A3": 7.3, "Bader_charge_e": -0.1}, "over_the_lowest_form_eV": {"r²SCAN": 0.0}}, {"form": "B", "H": {"neighbours_A": {"Rh": [1.74, 1.74, 1.74, 1.74]}, "next_atom_beyond_those_A": 3.16, "Voronoi_volume_A3": 8.3, "Bader_charge_e": -0.18}, "over_the_lowest_form_eV": {"r²SCAN": 0.24}}], "lowest_form_over_the_lowest_state_of_H_here_eV": {"r²SCAN": 0.0, "PBEsol": 0.0, "RPBE": 0.0}, "main_hops": [{"hop": 1, "between_forms": ["A", "B"], "atoms_that_move_A": [["H", 1.64]], "H_at_the_top": {"neighbours_A": {"Rh": [1.67, 1.67, 1.68]}, "next_atom_beyond_those_A": 2.21, "Voronoi_volume_A3": 8.2, "Bader_charge_e": -0.14}, "top_over_its_two_ends_eV": {"r²SCAN": [0.38, 0.14]}, "top_over_the_lowest_form_eV": {"r²SCAN": 0.38}}], "lowest_route_in_any_direction": {"hops_in_a_repeat": 2, "repeat_A": 2.69, "highest_hop": 1, "migration_barrier_eV": {"r²SCAN": 0.38, "PBEsol": 0.49, "RPBE": 0.37}}}], "at_the_interface": [{"defect": "H on a site", "searched": {"PET-MAD": {"starts": 28, "forms": 14}, "r²SCAN": {"forms": 4}}, "forms": [{"form": "A", "H": {"height_A": -2.16, "neighbours_A": {"Rh": [1.8, 1.81, 1.82]}, "next_atom_beyond_those_A": 2.92, "Voronoi_volume_A3": 11.7, "from_the_nearest_Rh_site_A": 1.22, "Bader_charge_e": -0.12}, "over_the_lowest_form_eV": {"r²SCAN": 0.0}}], "lowest_form_over_the_lowest_state_of_H_here_eV": {"r²SCAN": 0.0, "PBEsol": 0.06, "RPBE": 0.0}}, {"defect": "H as an interstitial", "searched": {"PET-MAD": {"starts": 168, "forms": 50, "paths": 720}, "r²SCAN": {"forms": 15, "paths": 5, "further_tops_looked_at": 5}}, "forms": [{"form": "A", "H": {"height_A": -1.95, "neighbours_A": {"Rh": [1.88, 1.91, 1.92, 1.96, 2.01, 2.06]}, "next_atom_beyond_those_A": 2.85, "Voronoi_volume_A3": 7.5, "Bader_charge_e": -0.11}, "over_the_lowest_form_eV": {"r²SCAN": 0.0}}, {"form": "B", "H": {"height_A": -1.95, "neighbours_A": {"Rh": [1.86, 1.89, 1.92, 1.98, 1.99, 2.06]}, "next_atom_beyond_those_A": 3.07, "Voronoi_volume_A3": 7.4, "Bader_charge_e": -0.1}, "over_the_lowest_form_eV": {"r²SCAN": 0.04}}, {"form": "C", "H": {"height_A": -1.99, "neighbours_A": {"Rh": [1.89, 1.9, 1.93, 1.95, 1.98, 1.99]}, "next_atom_beyond_those_A": 3.1, "Voronoi_volume_A3": 7.3, "Bader_charge_e": -0.09}, "over_the_lowest_form_eV": {"r²SCAN": 0.06}}, {"form": "D", "H": {"height_A": -1.95, "neighbours_A": {"Rh": [1.9, 1.9, 1.9, 1.98, 1.98, 1.98]}, "next_atom_beyond_those_A": 3.3, "Voronoi_volume_A3": 7.3, "Bader_charge_e": -0.08}, "over_the_lowest_form_eV": {"r²SCAN": 0.07}}, {"form": "E", "H": {"height_A": -2.39, "neighbours_A": {"Rh": [1.73, 1.76, 1.78, 1.79]}, "next_atom_beyond_those_A": 2.94, "Voronoi_volume_A3": 8.5, "Bader_charge_e": -0.18}, "over_the_lowest_form_eV": {"r²SCAN": 0.15}}, {"form": "F", "H": {"height_A": -1.41, "neighbours_A": {"Rh": [1.74, 1.74, 1.74, 1.78]}, "next_atom_beyond_those_A": 2.86, "Voronoi_volume_A3": 8.4, "Bader_charge_e": -0.15}, "over_the_lowest_form_eV": {"r²SCAN": 0.2}}, {"form": "G", "H": {"height_A": -2.44, "neighbours_A": {"Rh": [1.73, 1.75, 1.77, 1.78]}, "next_atom_beyond_those_A": 3.02, "Voronoi_volume_A3": 8.5, "Bader_charge_e": -0.18}, "over_the_lowest_form_eV": {"r²SCAN": 0.21}}], "lowest_form_over_the_lowest_state_of_H_here_eV": {"r²SCAN": 0.13, "PBEsol": 0.0, "RPBE": 0.2}, "main_hops": [{"hop": 1, "between_forms": ["E", "B"], "atoms_that_move_A": [["H", 1.66]], "H_at_the_top": {"height_A": -2.23, "neighbours_A": {"Rh": [1.67, 1.7, 1.71]}, "next_atom_beyond_those_A": 2.29, "Voronoi_volume_A3": 8.3, "Bader_charge_e": -0.13}, "top_over_its_two_ends_eV": {"r²SCAN": [0.15, 0.25]}, "top_over_the_lowest_form_eV": {"r²SCAN": 0.3}}, {"hop": 2, "between_forms": ["D", "G"], "atoms_that_move_A": [["H", 1.63]], "H_at_the_top": {"height_A": -2.24, "neighbours_A": {"Rh": [1.67, 1.71, 1.73]}, "next_atom_beyond_those_A": 2.24, "Voronoi_volume_A3": 8.3, "Bader_charge_e": -0.13}, "top_over_its_two_ends_eV": {"r²SCAN": [0.24, 0.09]}, "top_over_the_lowest_form_eV": {"r²SCAN": 0.3}}, {"hop": 3, "between_forms": ["A", "F"], "atoms_that_move_A": [["H", 1.76]], "H_at_the_top": {"height_A": -1.6, "neighbours_A": {"Rh": [1.66, 1.7, 1.71]}, "next_atom_beyond_those_A": 2.23, "Voronoi_volume_A3": 8.3, "Bader_charge_e": -0.11}, "top_over_its_two_ends_eV": {"r²SCAN": [0.31, 0.11]}, "top_over_the_lowest_form_eV": {"r²SCAN": 0.31}}, {"hop": 4, "between_forms": ["G", "B"], "atoms_that_move_A": [["H", 1.5]], "H_at_the_top": {"height_A": -2.28, "neighbours_A": {"Rh": [1.68, 1.7, 1.71]}, "next_atom_beyond_those_A": 2.25, "Voronoi_volume_A3": 8.3, "Bader_charge_e": -0.16}, "top_over_its_two_ends_eV": {"r²SCAN": [0.11, 0.28]}, "top_over_the_lowest_form_eV": {"r²SCAN": 0.32}}], "lowest_route_along_[-101]": {"hops_in_a_repeat": 10, "repeat_A": {"[-101]": 5.38, "[1-21]": 9.31}, "highest_hop": 4, "migration_barrier_eV": {"r²SCAN": 0.32, "PBEsol": 0.41, "RPBE": 0.3}}, "lowest_route_along_[1-21]": {"hops_in_a_repeat": 10, "repeat_A": {"[-101]": 5.38, "[1-21]": 9.31}, "highest_hop": 4, "migration_barrier_eV": {"r²SCAN": 0.32, "PBEsol": 0.41, "RPBE": 0.3}}}], "result": {"in the perfect crystal": {"carried_in_r²SCAN_by": "H as an interstitial", "activation_energy_eV": {"r²SCAN": 0.38, "PBEsol": 0.49, "RPBE": 0.37}}, "along [-101]": {"carried_in_r²SCAN_by": "H as an interstitial", "activation_energy_eV": {"r²SCAN": 0.45, "PBEsol": 0.41, "RPBE": 0.5}}, "along [1-21]": {"carried_in_r²SCAN_by": "H as an interstitial", "activation_energy_eV": {"r²SCAN": 0.45, "PBEsol": 0.41, "RPBE": 0.5}}, "segregation_energy_eV_negative_if_bound": {"r²SCAN": -0.19, "PBEsol": -0.04, "RPBE": -0.26}, "easiest_top_over_the_lowest_state_in_the_perfect_crystal_eV": {"r²SCAN": 0.26, "PBEsol": 0.37, "RPBE": 0.25}, "easiest_direction_less_the_perfect_crystal_eV": {"r²SCAN": 0.07, "PBEsol": -0.08, "RPBE": 0.13}, "agreement": "The methods disagree on the sign. In PBEsol the activation energy is lower along the interface. In r²SCAN and RPBE the activation energy is higher along the interface. They span 0.21 eV, or 162% of the largest.", "with_the_segregation_energy_counted": {"about": "That difference plus the segregation energy is the change in the activation energy of the flux of H, while it's dilute and in equilibrium with the perfect crystal. A strongly bound one soon fills its sites, and then gains less.", "easiest_direction_less_the_perfect_crystal_eV": {"r²SCAN": -0.12, "PBEsol": -0.12, "RPBE": -0.12}, "agreement": "The methods agree on the sign. In r²SCAN, PBEsol and RPBE that flux has a lower activation energy along the interface. They span 0.00 eV, or 0% of the largest."}, "log10_rates": {"about": "The common logarithm of (kT/h) exp(−E/kT), per second, with that activation energy as E. The prefactor is assumed, and entropies and correlation are left out, so it may be off by a few powers of ten.", "at_100_C": {"easiest direction": {"r²SCAN": 6.8, "PBEsol": 7.4, "RPBE": 6.1, "spread": 1.3}, "perfect crystal": {"r²SCAN": 7.8, "PBEsol": 6.3, "RPBE": 7.9, "spread": 1.6}}, "at_400_C": {"easiest direction": {"r²SCAN": 9.8, "PBEsol": 10.1, "RPBE": 9.4, "spread": 0.7}, "perfect crystal": {"r²SCAN": 10.3, "PBEsol": 9.5, "RPBE": 10.4, "spread": 0.9}}}}, "structures": {"of": "H as an interstitial, at the interface, relaxed in r²SCAN", "cell_A": [[10.7495, 0.0, 0.0], [-5.3747, 9.3093, 0.0], [-5.3747, 3.1031, 22.7178]], "interface_at_z_A": 11.36, "symbols": "Rh Rh Rh Rh Rh Rh Rh Rh Rh Rh Rh Rh Rh Rh Rh Rh Ta Ta Ta Ta Ta Ta Ta Ta Ta Ta Ta Ta Ta N N N N N N N N N N N N N Rh Rh Rh Rh Rh Rh Rh Rh Rh Rh Rh Rh Rh Rh Rh Rh Rh Rh Rh Rh Rh Rh Rh Rh Rh Rh Rh Rh Rh Rh Rh Rh Rh Rh Rh Rh Rh Rh Rh Rh Rh Rh Rh Rh Rh Rh Rh Rh Rh Rh Rh Rh Rh Rh Rh Rh Rh Rh Rh Rh Rh Rh Rh Rh Rh Rh Rh Rh Rh Rh Rh Rh Rh Rh Rh Rh Rh Rh Rh Rh N N N N N N N N N N N N N Ta Ta Ta Ta Ta Ta Ta Ta Ta Ta Ta Ta Ta N N N N N N N N N N N N N Ta Ta Ta Ta Ta Ta Ta Ta Ta Ta Ta Ta Ta N N N N N N N N N N N N N H", "lowest_form_A": [[-10.26, 12.28, 22.18], [-6.22, 5.25, 22.24], [-7.64, 7.53, 22.23], [-9.04, 9.9, 22.18], [-7.67, 12.32, 22.11], [-3.53, 5.37, 22.23], [-4.96, 7.64, 22.28], [-6.4, 9.91, 22.24], [-5.09, 12.29, 22.23], [-0.87, 5.41, 22.23], [-2.27, 7.74, 22.24], [-3.72, 10.01, 22.23], [-2.29, 12.26, 22.11], [1.81, 5.2, 22.23], [0.44, 7.64, 22.11], [-0.96, 10.03, 22.18], [-6.62, 8.13, 19.21], [-4.56, 5.95, 19.21], [-3.71, 8.82, 19.21], [-2.48, 3.8, 19.22], [-1.65, 6.66, 19.21], [-0.82, 9.54, 19.24], [-5.77, 10.99, 19.21], [0.41, 4.53, 19.25], [1.22, 7.4, 19.22], [-8.69, 10.27, 19.24], [-2.89, 11.7, 19.22], [3.28, 5.26, 19.21], [5.36, 3.09, 19.24], [-4.96, 7.64, 20.31], [-2.95, 5.47, 20.34], [-2.09, 8.3, 20.35], [-0.82, 3.29, 20.44], [-0.05, 6.22, 20.44], [0.83, 9.04, 20.45], [-4.1, 10.46, 20.34], [2.1, 4.08, 20.44], [2.9, 6.97, 20.34], [-6.98, 9.79, 20.35], [-1.27, 11.22, 20.45], [-5.83, 4.81, 20.35], [-9.08, 11.95, 20.45], [-3.6, 8.4, 1.65], [0.44, 1.43, 1.69], [-0.92, 3.74, 1.7], [-2.3, 6.05, 1.69], [-0.96, 8.4, 1.68], [3.12, 1.44, 1.67], [1.76, 3.77, 1.7], [0.39, 6.08, 1.7], [1.73, 8.42, 1.67], [5.78, 1.43, 1.69], [4.44, 3.78, 1.68], [3.08, 6.11, 1.69], [4.44, 8.43, 1.65], [8.49, 1.42, 1.68], [7.13, 3.73, 1.67], [5.77, 6.07, 1.65], [-2.28, 7.64, 3.86], [1.76, 0.65, 3.87], [0.41, 2.97, 3.88], [-0.94, 5.31, 3.88], [0.41, 7.64, 3.87], [4.44, 0.66, 3.86], [3.1, 2.98, 3.87], [1.76, 5.32, 3.88], [3.1, 7.64, 3.87], [7.12, 0.65, 3.86], [5.79, 2.98, 3.86], [4.45, 5.31, 3.86], [-4.96, 7.64, 3.85], [-0.94, 0.65, 3.86], [-2.28, 2.98, 3.87], [-3.63, 5.31, 3.87], [-0.93, 6.86, 6.06], [-2.27, 9.18, 6.06], [1.76, 2.21, 6.06], [0.41, 4.53, 6.06], [1.75, 6.87, 6.06], [0.41, 9.19, 6.08], [4.44, 2.2, 6.07], [3.1, 4.53, 6.06], [4.44, 6.87, 6.05], [3.1, 9.2, 6.07], [7.13, 2.21, 6.08], [5.78, 4.53, 6.06], [-3.62, 6.85, 6.05], [-4.96, 9.19, 6.05], [-0.93, 2.21, 6.06], [-2.28, 4.53, 6.06], [0.45, 6.1, 8.25], [-0.91, 8.42, 8.27], [3.06, 1.4, 8.26], [1.73, 3.73, 8.25], [3.12, 6.06, 8.24], [1.77, 8.41, 8.28], [5.81, 1.42, 8.25], [4.45, 3.76, 8.25], [5.79, 6.09, 8.23], [4.44, 8.41, 8.23], [8.45, 1.45, 8.27], [7.14, 3.78, 8.28], [-2.26, 6.12, 8.24], [-3.63, 8.41, 8.23], [0.37, 1.42, 8.24], [-0.96, 3.79, 8.25], [1.81, 5.21, 10.39], [0.5, 7.6, 10.54], [-0.95, 9.98, 10.53], [2.99, 2.93, 10.6], [4.49, 5.27, 10.43], [3.14, 7.56, 10.43], [1.75, 9.92, 10.49], [5.85, 3.0, 10.52], [-3.57, 5.38, 10.43], [-4.97, 7.63, 10.38], [-6.38, 9.94, 10.42], [-2.28, 3.09, 10.54], [-0.87, 5.42, 10.4], [-2.27, 7.71, 10.42], [-3.73, 9.96, 10.44], [0.29, 2.98, 10.4], [-4.97, 7.64, 12.35], [-2.95, 5.48, 12.31], [-2.1, 8.3, 12.3], [-0.83, 3.28, 12.22], [-0.06, 6.23, 12.22], [0.82, 9.06, 12.2], [-4.11, 10.46, 12.32], [2.11, 4.09, 12.22], [2.91, 6.97, 12.31], [-6.98, 9.78, 12.3], [4.12, 1.91, 12.22], [4.93, 4.82, 12.3], [7.04, 2.63, 12.2], [-6.63, 8.13, 13.45], [-4.56, 5.95, 13.45], [-3.7, 8.82, 13.46], [-2.48, 3.8, 13.43], [-1.66, 6.65, 13.44], [-0.83, 9.54, 13.42], [-5.77, 10.99, 13.44], [0.41, 4.53, 13.39], [1.22, 7.4, 13.43], [2.06, 10.26, 13.42], [2.49, 2.4, 13.44], [3.28, 5.26, 13.45], [5.36, 3.1, 13.42], [-4.97, 7.64, 14.94], [-2.9, 5.46, 14.93], [-2.06, 8.35, 14.93], [-0.82, 3.34, 14.91], [-0.01, 6.19, 14.91], [0.82, 9.07, 14.9], [-4.12, 10.51, 14.94], [2.06, 4.06, 14.92], [2.87, 6.93, 14.93], [-7.04, 9.79, 14.93], [-1.24, 11.22, 14.91], [4.95, 4.76, 14.93], [-3.72, 2.61, 14.91], [-6.62, 8.12, 16.33], [-4.55, 5.96, 16.33], [-3.72, 8.83, 16.33], [-2.48, 3.81, 16.33], [-1.66, 6.67, 16.33], [-0.83, 9.55, 16.33], [-5.79, 10.98, 16.33], [0.41, 4.53, 16.33], [1.23, 7.4, 16.33], [2.06, 10.26, 16.33], [2.48, 2.39, 16.33], [3.3, 5.25, 16.33], [5.37, 3.1, 16.33], [-4.96, 7.64, 17.72], [-2.9, 5.47, 17.72], [-2.06, 8.35, 17.73], [-0.82, 3.34, 17.74], [-0.01, 6.19, 17.74], [0.82, 9.07, 17.75], [-4.12, 10.51, 17.72], [2.06, 4.06, 17.74], [2.87, 6.93, 17.72], [-7.04, 9.79, 17.73], [-1.24, 11.22, 17.75], [4.95, 4.76, 17.73], [-3.72, 2.61, 17.75], [4.34, 2.28, 9.41]], "top_of_the_easiest_route_A": [[-10.26, 12.28, 22.18], [-6.22, 5.25, 22.24], [-7.64, 7.53, 22.23], [-9.04, 9.9, 22.18], [-7.67, 12.32, 22.11], [-3.53, 5.37, 22.23], [-4.96, 7.64, 22.28], [-6.4, 9.91, 22.24], [-5.09, 12.29, 22.23], [-0.87, 5.41, 22.23], [-2.27, 7.74, 22.24], [-3.72, 10.01, 22.23], [-2.29, 12.26, 22.11], [1.81, 5.2, 22.23], [0.44, 7.64, 22.11], [-0.96, 10.03, 22.18], [-6.62, 8.13, 19.21], [-4.56, 5.95, 19.21], [-3.71, 8.82, 19.21], [-2.48, 3.8, 19.22], [-1.65, 6.66, 19.21], [-0.82, 9.54, 19.24], [-5.77, 10.99, 19.21], [0.41, 4.53, 19.25], [1.22, 7.4, 19.22], [-8.69, 10.27, 19.24], [-2.89, 11.7, 19.22], [3.28, 5.26, 19.21], [5.36, 3.09, 19.24], [-4.96, 7.64, 20.31], [-2.95, 5.47, 20.34], [-2.09, 8.3, 20.35], [-0.82, 3.29, 20.44], [-0.05, 6.22, 20.44], [0.83, 9.04, 20.45], [-4.1, 10.46, 20.34], [2.1, 4.08, 20.44], [2.9, 6.97, 20.34], [-6.98, 9.79, 20.35], [-1.27, 11.22, 20.45], [-5.83, 4.81, 20.35], [-9.08, 11.95, 20.45], [-3.6, 8.4, 1.65], [0.45, 1.42, 1.69], [-0.92, 3.74, 1.7], [-2.29, 6.05, 1.69], [-0.95, 8.4, 1.68], [3.12, 1.44, 1.67], [1.76, 3.77, 1.7], [0.4, 6.08, 1.7], [1.73, 8.42, 1.67], [5.79, 1.43, 1.69], [4.45, 3.78, 1.68], [3.08, 6.11, 1.69], [4.44, 8.42, 1.65], [8.49, 1.41, 1.68], [7.14, 3.73, 1.67], [5.78, 6.07, 1.65], [-2.27, 7.64, 3.86], [1.76, 0.64, 3.86], [0.42, 2.97, 3.88], [-0.93, 5.3, 3.88], [0.42, 7.64, 3.87], [4.45, 0.65, 3.86], [3.11, 2.97, 3.87], [1.76, 5.31, 3.88], [3.11, 7.63, 3.86], [7.13, 0.64, 3.86], [5.8, 2.97, 3.86], [4.46, 5.3, 3.85], [-4.96, 7.63, 3.85], [-0.93, 0.64, 3.86], [-2.28, 2.97, 3.87], [-3.62, 5.3, 3.87], [-0.92, 6.85, 6.06], [-2.26, 9.18, 6.07], [1.77, 2.19, 6.05], [0.41, 4.52, 6.06], [1.76, 6.86, 6.06], [0.42, 9.18, 6.08], [4.45, 2.19, 6.08], [3.12, 4.53, 6.04], [4.44, 6.85, 6.04], [3.1, 9.19, 6.06], [7.13, 2.19, 6.08], [5.79, 4.51, 6.06], [-3.61, 6.84, 6.04], [-4.95, 9.17, 6.03], [-0.93, 2.2, 6.06], [-2.27, 4.51, 6.07], [0.46, 6.09, 8.25], [-0.9, 8.42, 8.27], [3.1, 1.4, 8.27], [1.82, 3.77, 8.2], [3.14, 6.06, 8.23], [1.77, 8.4, 8.27], [5.79, 1.42, 8.26], [4.46, 3.72, 8.27], [5.8, 6.07, 8.23], [4.43, 8.38, 8.22], [8.44, 1.43, 8.27], [7.13, 3.76, 8.27], [-2.25, 6.11, 8.24], [-3.61, 8.39, 8.23], [0.36, 1.33, 8.2], [-0.96, 3.77, 8.27], [1.83, 5.19, 10.41], [0.51, 7.59, 10.55], [-0.95, 9.98, 10.48], [3.04, 2.91, 10.56], [4.5, 5.25, 10.41], [3.14, 7.54, 10.43], [1.73, 9.92, 10.49], [5.81, 2.98, 10.48], [-3.56, 5.38, 10.43], [-4.96, 7.62, 10.38], [-6.4, 9.91, 10.41], [-2.34, 3.06, 10.52], [-0.87, 5.41, 10.4], [-2.26, 7.7, 10.42], [-3.71, 9.94, 10.44], [0.24, 2.98, 10.64], [-4.97, 7.64, 12.35], [-2.96, 5.48, 12.32], [-2.1, 8.31, 12.3], [-0.87, 3.31, 12.28], [-0.06, 6.22, 12.23], [0.82, 9.06, 12.19], [-4.11, 10.47, 12.31], [2.11, 4.1, 12.22], [2.9, 6.97, 12.32], [-6.98, 9.79, 12.31], [4.11, 1.92, 12.19], [4.93, 4.83, 12.3], [7.03, 2.63, 12.2], [-6.63, 8.14, 13.45], [-4.57, 5.96, 13.46], [-3.71, 8.83, 13.45], [-2.5, 3.81, 13.45], [-1.66, 6.66, 13.44], [-0.83, 9.55, 13.41], [-5.77, 11.0, 13.46], [0.41, 4.54, 13.41], [1.21, 7.41, 13.43], [2.06, 10.27, 13.41], [2.49, 2.4, 13.44], [3.28, 5.26, 13.45], [5.36, 3.1, 13.41], [-4.97, 7.64, 14.94], [-2.9, 5.47, 14.94], [-2.06, 8.36, 14.93], [-0.83, 3.34, 14.93], [-0.01, 6.2, 14.92], [0.81, 9.08, 14.9], [-4.12, 10.51, 14.94], [2.06, 4.07, 14.92], [2.87, 6.94, 14.94], [-7.04, 9.8, 14.93], [-1.24, 11.22, 14.9], [4.95, 4.77, 14.93], [-3.73, 2.62, 14.91], [-6.63, 8.12, 16.33], [-4.56, 5.96, 16.33], [-3.72, 8.83, 16.33], [-2.49, 3.81, 16.33], [-1.66, 6.68, 16.33], [-0.83, 9.55, 16.33], [-5.79, 10.98, 16.33], [0.41, 4.54, 16.33], [1.23, 7.4, 16.33], [2.06, 10.26, 16.33], [2.48, 2.39, 16.33], [3.29, 5.26, 16.33], [5.37, 3.1, 16.33], [-4.97, 7.64, 17.72], [-2.9, 5.47, 17.72], [-2.06, 8.35, 17.73], [-0.82, 3.34, 17.74], [-0.01, 6.2, 17.74], [0.82, 9.07, 17.75], [-4.12, 10.51, 17.72], [2.06, 4.07, 17.74], [2.87, 6.93, 17.72], [-7.04, 9.8, 17.73], [-1.24, 11.22, 17.75], [4.95, 4.76, 17.73], [-3.73, 2.62, 17.75], [0.85, 2.72, 9.08]]}, "run_times": ["search for forms and paths on the learned potential PET-MAD, 12 runs (108 to 188 atoms): 3 to 712 s each on 8 vCPUs (AMD EPYC, Intel Xeon).", "search for forms and paths on the learned potential PET-MAD (188 atoms): 10,012 s on 16 vCPUs (Intel Xeon).", "r²SCAN relaxations of forms, paths and saddles in the DFT code, 24 runs (187 to 188 atoms): 322 to 1,514 s each on 16 vCPUs (AMD EPYC, AMD EPYC 9755, Intel Xeon, Intel Xeon 6975P-C).", "r²SCAN single point, with a search for lower electronic states, in the DFT code, 13 runs (108 to 188 atoms): 38 to 203 s each on one H100.", "PBEsol stresses of the perfect crystal, for its lattice, in the DFT code (1 atoms): 6 s on 16 vCPUs (AMD EPYC).", "PBEsol single point, with a search for lower electronic states, in the DFT code, 8 runs (108 to 188 atoms): 21 to 69 s each on one H100.", "RPBE stresses of the perfect crystal, for its lattice, in the DFT code (1 atoms): 5 s on 16 vCPUs (AMD EPYC).", "RPBE single point, with a search for lower electronic states, in the DFT code, 8 runs (108 to 188 atoms): 22 to 82 s each on one H100.", "r²SCAN single point, with a search for lower electronic states, in the DFT code (187 atoms): 194 s on one H200.", "PBEsol single point, with a search for lower electronic states, in the DFT code, 2 runs (108 to 187 atoms): 21 to 102 s each on one H200.", "RPBE single point, with a search for lower electronic states, in the DFT code, 2 runs (108 to 187 atoms): 22 to 104 s each on one H200.", "r²SCAN relaxations of forms, paths and saddles in the DFT code, 4 runs (108 to 109 atoms): 392 to 655 s each on 8 vCPUs (Intel Xeon).", "r²SCAN single point, with a search for lower electronic states, in the DFT code, 4 runs (108 to 109 atoms): 302 to 1,142 s each on 16 vCPUs (AMD EPYC 9R45, Intel Xeon)."]}